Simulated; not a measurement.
{"series": "Tensile strength of the Σ7 (321)[-111] symmetric tilt boundary of Al (fcc) with guests, at 3.4 atoms per nm²", "what_changes": "the guest", "about": "These values are gathered from the members' own records, and the series may have further members that aren't given here. A pair of members is compared in the methods that have both. The methods disagree on it if two put it in opposite orders, each by more than any stated margin, and it's otherwise too close to tell if one is within that margin. Signs are counted likewise. A percentage is null where the mean size is within the margin. Agreement between methods doesn't show that they're right.", "quantities": [{"quantity": "the ideal tensile strength, in GPa", "methods_and_checks": ["Plane-wave PAW DFT in VASP 6.6.1 (our patched build, which its runs name), at 0 K, without vibrations or spin–orbit coupling. A periodic bicrystal is stretched along its boundaries' normal, with its width held at the bulk's and no shear strain, and its atoms are relaxed at each step. The strength is the highest normal stress on that path. r²SCAN, PBEsol and RPBE each have a path of their own, on their own lattice and with their own random shaking. The cell is too small for a crack or a dislocation to start locally, so this is an ideal strength, far above a real one. In our tests, other shaking and a finer k-mesh changed 15 strengths of six boundaries by a median 2%, but one by over 10% (Cu with Bi), and moved Cu's stresses before the peak by up to 9% of its strength, and Al's by about 5%. Merely rerunning an Ir boundary that rearranges changed its strength by up to 12%. Doubling the cell's narrow side lowered the strength of Mo's Σ5 (310) by 11%, and made the Σ3 (111) of Mo and W give way sooner too, but didn't change that of NiAl's Σ5 (310). A second code, our DFT code, with the unstretched cell's height and shear relaxed, gave seven r²SCAN strengths from 5% lower to 0.5% higher. This sort passed its lab check, of the sign of a guest's effect in metals, but with no margin. By the median of two or three boundaries, r²SCAN had the right sign for 36 of 37 pairs of guest and metal that mechanical tests find embrittled, and for 4 of 6 that they find strengthened. Three of those six changes are within 2% of zero, and it wrongly has Th weaken Ir by about 30%. Two more pairs had too few values. Most of the measurements are loose, and the strengths' sizes are unchecked."], "members": [{"member": "Ga in place of Al", "note": "In r²SCAN and RPBE, the boundary with Ga left its starting form before its highest stress, as neighbours slid by over 1 Å, so that is a rearranged structure's. In PBEsol, the boundary with Ga gave way in part before its highest stress, so that is a rearranged structure's, and may depend much on the steps and the shaking.", "r²SCAN": 9.1, "PBEsol": 9.2, "RPBE": 7.3}, {"member": "Cd in place of Al", "note": "In RPBE, the boundary with Cd left its starting form before its highest stress, as neighbours slid by over 1 Å, so that is a rearranged structure's.", "r²SCAN": 6.9, "PBEsol": 8.0, "RPBE": 6.1}, {"member": "Hg in place of Al", "note": "In r²SCAN and PBEsol, the boundary with Hg left its starting form before its highest stress, as neighbours slid by over 1 Å, so that is a rearranged structure's. In RPBE, the boundary with Hg gave way in part before its highest stress, so that is a rearranged structure's, and may depend much on the steps and the shaking.", "r²SCAN": 7.3, "PBEsol": 8.7, "RPBE": 5.7}, {"member": "Pb in place of Al", "note": "In r²SCAN, the boundary with Pb gave way in part before its highest stress, so that is a rearranged structure's, and may depend much on the steps and the shaking. In PBEsol and RPBE, the boundary with Pb left its starting form before its highest stress, as neighbours slid by over 1 Å, so that is a rearranged structure's.", "r²SCAN": 6.3, "PBEsol": 7.6, "RPBE": 5.6}, {"member": "Bi in place of Al", "note": "In r²SCAN, PBEsol and RPBE, the boundary with Bi gave way in part before its highest stress, so that is a rearranged structure's, and may depend much on the steps and the shaking.", "r²SCAN": 5.9, "PBEsol": 8.1, "RPBE": 6.1}], "agreement": {"margin": 0.5, "all methods": {"on_each_member's_sign": {"agree": 5, "disagree": 0}, "on_each_pair's_order": {"agree": 3, "disagree": 0, "too_close_to_tell": 7}}, "PBEsol against r²SCAN": {"on_each_member's_sign": {"agree": 5, "disagree": 0}, "on_each_pair's_order": {"agree": 5, "disagree": 0, "too_close_to_tell": 5}, "mean_difference": 1.22, "mean_absolute_difference_as_percent_of_the_mean_size": 17.2, "mean_absolute_difference_in_changes_between_members_as_percent_of_their_mean_size": 60.8}, "RPBE against r²SCAN": {"on_each_member's_sign": {"agree": 5, "disagree": 0}, "on_each_pair's_order": {"agree": 4, "disagree": 0, "too_close_to_tell": 6}, "mean_difference": -0.94, "mean_absolute_difference_as_percent_of_the_mean_size": 14.4, "mean_absolute_difference_in_changes_between_members_as_percent_of_their_mean_size": 66.2}}}, {"quantity": "its change from that of the clean boundary, in per cent", "methods_and_checks": ["Plane-wave PAW DFT in VASP 6.6.1 (our patched build, which its runs name), at 0 K, without vibrations or spin–orbit coupling. A periodic bicrystal is stretched along its boundaries' normal, with its width held at the bulk's and no shear strain, and its atoms are relaxed at each step. The strength is the highest normal stress on that path. r²SCAN, PBEsol and RPBE each have a path of their own, on their own lattice and with their own random shaking. The cell is too small for a crack or a dislocation to start locally, so this is an ideal strength, far above a real one. In our tests, other shaking and a finer k-mesh changed 15 strengths of six boundaries by a median 2%, but one by over 10% (Cu with Bi), and moved Cu's stresses before the peak by up to 9% of its strength, and Al's by about 5%. Merely rerunning an Ir boundary that rearranges changed its strength by up to 12%. Doubling the cell's narrow side lowered the strength of Mo's Σ5 (310) by 11%, and made the Σ3 (111) of Mo and W give way sooner too, but didn't change that of NiAl's Σ5 (310). A second code, our DFT code, with the unstretched cell's height and shear relaxed, gave seven r²SCAN strengths from 5% lower to 0.5% higher. This sort passed its lab check, of the sign of a guest's effect in metals, but with no margin. By the median of two or three boundaries, r²SCAN had the right sign for 36 of 37 pairs of guest and metal that mechanical tests find embrittled, and for 4 of 6 that they find strengthened. Three of those six changes are within 2% of zero, and it wrongly has Th weaken Ir by about 30%. Two more pairs had too few values. Most of the measurements are loose, and the strengths' sizes are unchecked."], "members": [{"member": "Ga in place of Al", "note": "In r²SCAN and RPBE, the boundary with Ga left its starting form before its highest stress, as neighbours slid by over 1 Å, so that is a rearranged structure's. In PBEsol, the boundary with Ga gave way in part before its highest stress, so that is a rearranged structure's, and may depend much on the steps and the shaking.", "r²SCAN": -3.6, "PBEsol": -3.5, "RPBE": -9.4}, {"member": "Cd in place of Al", "note": "In RPBE, the boundary with Cd left its starting form before its highest stress, as neighbours slid by over 1 Å, so that is a rearranged structure's.", "r²SCAN": -26.9, "PBEsol": -16.8, "RPBE": -24.9}, {"member": "Hg in place of Al", "note": "In r²SCAN and PBEsol, the boundary with Hg left its starting form before its highest stress, as neighbours slid by over 1 Å, so that is a rearranged structure's. In RPBE, the boundary with Hg gave way in part before its highest stress, so that is a rearranged structure's, and may depend much on the steps and the shaking.", "r²SCAN": -22.1, "PBEsol": -9.3, "RPBE": -28.9}, {"member": "Pb in place of Al", "note": "In r²SCAN, the boundary with Pb gave way in part before its highest stress, so that is a rearranged structure's, and may depend much on the steps and the shaking. In PBEsol and RPBE, the boundary with Pb left its starting form before its highest stress, as neighbours slid by over 1 Å, so that is a rearranged structure's.", "r²SCAN": -32.8, "PBEsol": -20.8, "RPBE": -30.7}, {"member": "Bi in place of Al", "note": "In r²SCAN, PBEsol and RPBE, the boundary with Bi gave way in part before its highest stress, so that is a rearranged structure's, and may depend much on the steps and the shaking.", "r²SCAN": -37.3, "PBEsol": -14.9, "RPBE": -24.9}], "agreement": {"margin": 10.0, "all methods": {"on_each_member's_sign": {"agree": 3, "disagree": 0, "too_close_to_tell": 2}, "on_each_pair's_order": {"agree": 3, "disagree": 0, "too_close_to_tell": 7}}, "PBEsol against r²SCAN": {"on_each_member's_sign": {"agree": 3, "disagree": 0, "too_close_to_tell": 2}, "on_each_pair's_order": {"agree": 4, "disagree": 0, "too_close_to_tell": 6}, "mean_difference": 11.5, "mean_absolute_difference_as_percent_of_the_mean_size": 46.8, "mean_absolute_difference_in_changes_between_members_as_percent_of_their_mean_size": 60.6}, "RPBE against r²SCAN": {"on_each_member's_sign": {"agree": 4, "disagree": 0, "too_close_to_tell": 1}, "on_each_pair's_order": {"agree": 4, "disagree": 0, "too_close_to_tell": 6}, "mean_difference": 0.78, "mean_absolute_difference_as_percent_of_the_mean_size": 23.7, "mean_absolute_difference_in_changes_between_members_as_percent_of_their_mean_size": 59.3}}}]}